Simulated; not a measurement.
{"formula": "Cs3TiOF5", "space_group": "I4mm", "property": "band gap", "method": {"name": "HSE06, without phonons or spin–orbit coupling, but for the values that name the coupling", "program": "dft"}, "notes": ["Coordinates of k are in the reciprocal axes of the conventional cell."], "values": {"band_gap_eV": 6.16, "gap_type": "direct", "valence_top_at": "zone-boundary point k = (0, 0, 1)", "conduction_bottom_at": "zone-boundary point k = (0, 0, 1)", "least_direct_gap_eV": 6.16, "band_gap_with_spin_orbit_eV": 6.15}, "structure": {"cell": {"a": 6.687, "c": 9.525}, "sites": [["Cs", "2a", 0, 0, 0], ["Cs", "4b", 0, 0.5, 0.2444], ["Ti", "2a", 0, 0, 0.4866], ["O", "2a", 0, 0, 0.3078], ["F", "2a", 0, 0, 0.7076], ["F", "8c", 0.2033, 0.2033, 0.511]], "relaxed_in": "r²SCAN", "starting_structure": "a guess, made by putting other elements into another crystal's structure, and relaxing or resizing it with learned potentials"}, "ground_state": {"method": "r²SCAN", "program": "dft", "energy_above_hull_meV_per_atom": 0, "band_gap_eV": 4.62, "magnetic_order": "none"}, "notes_on_the_results": {"notes": ["The valence bands are as high at Γ, to within 0.01 eV.", "The gap with spin–orbit coupling is HSE06's, less the 0.01 eV that the coupling takes from the gap in r²SCAN on this structure."], "on_the_method": {"known_error": "In our tests on 35 oxides of early transition metals to which it gave over 4 eV, HSE06's gap was always wider than the measured one, mostly an edge of absorption, by 1.0 eV on average."}}, "run_times": {"this_property": ["HSE06 single point with band energies (10 atoms, 3×3×3 k-mesh, bands at 6 k-points): 22 s on 16 vCPUs (Intel Xeon).", "r²SCAN+SOC single point with band energies (10 atoms, 75 k-points, with a search for the band edges over many further k-points): 18 min on 16 vCPUs (Intel Xeon).", "Together these used 5.0 vCPU-hours.", "Of these, the runs added for a study of the band edges with spin–orbit coupling (methods run: r²SCAN+SOC) used 4.9 vCPU-hours.", "A calculation may also rest on runs that weren't added for it."]}}